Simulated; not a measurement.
{"film": "amorphous In–Ga oxide (In:Ga = 3:1)", "defect": "a doubly ionised oxygen vacancy", "series": "Oxygen vacancies in whole cells of amorphous In–Ga–Zn oxides, from film to film", "method": "Plane-wave PAW DFT in our DFT code, at the one k-point (¼, ¼, ¼) and at the film's own fixed lattice. r²SCAN found the structures, with the middle of a smooth cutoff at 330 eV in the searches and then at 540 eV. HSE06, DD-PBE0 and HISS are single points at those structures, at 510 eV. DD-PBE0 has 1/ε∞ = 0.255 of exact exchange, by the film's calculated ε∞, and HISS is a double range-separated hybrid. An even number of electrons was relaxed without spin, and then tested for a lower magnetic state in r²SCAN, but not in the hybrids. \"HSE06, relaxed\" has each structure converged again in HSE06. The search alone was at the k-point (½, ½, ½). A site is named by the metals about its O in the perfect film. A vacancy's site is the O's place that is left over when all O are matched to those by the least movement. The vacancy was relaxed at every O, and again with each near O halfway into it. Further starts came from a learned potential, which relaxed nine hard shakes at every O, and annealed the 16 lowest sites for 16 ps at up to 900 K. The neutral vacancy was relaxed at every O and about the lowest ionised forms, with metals drawn together, but had no anneal of its own, which may raise the level. A neutral form counts only if it keeps its electrons, though one that gives them to the conduction band may lie lower. A minimum or a hop wasn't kept if its atoms that move over 0.5 Å (16 or more, for a neutral form) form a chain across the cell, and so join their own images. A glass can relax for good when it's disturbed. So at low or limiting minima the defect was undone and the film relaxed, and any gain of over 0.05 eV was added back there, and at each minimum that is nearer to that film than to the first. That test can miss a gain, so a low site may still owe some of its depth to one. It can also find a gain that a form hadn't taken, which puts that form too high. A vacancy's O was put back in its own place and in other holes, 24 of them for the lowest sites. Hops between those minima were then tried in rounds, the likeliest to carry the flow first, by nudged elastic bands, and each saddle was converged and relaxed down both sides. It gets the lesser of their gains, and lies no lower than either. A converged elastic band also joins its own ends, at its top, and a low one that failed to was run longer, with twice the images. A band can step over a narrow saddle or a gain, or pass through a minimum or a hop that spans the cell, and so may join its ends too low. A minimum's chain across the cell was counted from the first film. But once the search had ended, up to two refused minima of charge +2 were tested further, if they lay over 0.05 eV under the lowest and had no chain as counted from a film that had relaxed for good. Each was kept if it stayed that low after more tests for a gain, and also after allowing for its change against plain vacancies in a cell four times as large. A gain that those tests found was also added back at any kept minimum that is nearer to its film than to every earlier one. The long-range barrier is the top of the lowest way that was found from a site to its own periodic image, over the cell's lowest site, without the zero-point energy. The diffusivity D is that of one defect in equilibrium on the whole periodic network, as the mean of three axes. The search aims at the lowest way in any direction, so D is often that of one channel, which repeats from cell to cell. Rates are from harmonic transition-state theory with quantum modes and no thermal expansion, times Skodje and Truhlar's tunnelling factor for a parabolic barrier. A prefactor is one saddle's rate divided by exp(−barrier/kT), so it includes the zero-point energy, which the barrier leaves out. Every method's rate has r²SCAN's prefactor, in which any other mode within 15 cm⁻¹ of zero counts as 15. The modes are the whole cell's, at the search's settings. A site's share of the time includes its vibrations' free energy, and a rate from the lowest site counts only for that site's share. Only the sites and saddles that matter most were converged at 540 eV, and have their own hybrids and modes. The rest keep the search's energies, moved as those moved on average, though a hybrid can reorder them by a few tenths of an eV. A linear fit of ours, of the hybrids' energies to interatomic distances, then picked any further minima of charge +2 that a hybrid might put under the lowest, and up to three of those were converged too. One was passed over if it lay in another relaxed film, or if its own or a neighbour's undoing showed a gain in r²SCAN, or by that fit one of over half its depth in a hybrid. No value is the fit's. It also picked saddles to converge, where their assumed heights made a hybrid's way across seem too low or too high. A step's free energy is never taken as lower than that of either end. Where unconverged minima more than halved D in that way, the weightiest were converged too. A missed hop would make D too low, and a missed deeper site too high. A real film also has rarer and deeper sites than one cell, and other defects that trap, so fewer defects should move more slowly there. A formation energy has the Fermi level at the same method's conduction edge, with the atoms at rest, counts O from ½O₂ and H from ½H₂, and has Kumagai and Oba's correction for a charge's images, as the mean over the cell's converged structures at that charge. The level is the Fermi level at which the lowest forms that were found at the two charges tie, wherever they lie in the cell. It's counted from that edge, so one in the gap is negative. D is the vacancy's, as the net flow of O that it carries, and not a tracer's. D at the edge is for the Fermi level at the conduction edge, if the ionised vacancy freely becomes the cell's lowest neutral one, which is assumed not to move. That one's hops would raise it, and a lower neutral form would lower it. It leaves out the charge +1, and the change in vibrations between those two. In, Ga and Zn count as bonded to O within 2.65, 2.35 and 2.5 Å, and to H within 2.45, 2.2 and 2.25. A bond to O is broken or made if it passes that by 0.15 Å on both sides.", "film's_making": "The film is modelled by 8 cubic, periodic and stoichiometric cells of 180 atoms, with no surface and no hydrogen of their own. A learned potential cooled each from a melt, at 10 K/ps from 1,900 to 700 K, at no pressure. r²SCAN relaxed the cells to zero pressure, though a cube keeps a shear stress of about 1 GPa, and aged them: it put a vacancy (neutral, and +2) or a proton at each O, or a hydride beside each metal atom, relaxed, undid that and relaxed again, and kept any form that was over 0.04 eV lower with no O–O or metal–metal bond. A wider search can still find lower ones. A sputtered or ALD film isn't made so, and its structure may differ.", "known_errors": "An ionised vacancy's change fills much of so small a cell, so one cell's figures are rough. In six cells of different compositions, r²SCAN's search went on with more starts at every O, about 65% more hops and a longer anneal at 1,000 K. That found a lower way across in three, by 0.10 to 0.32 eV, and moved the barrier by 0.13 eV (root mean square; 9%) and D at 300 °C by 0.9 of a decade. In 12 cells the lowest site and the two weightiest saddles were converged again in a cell eight times as large, in r²SCAN at the lower cutoff and with no new search. The heights of 19 saddles moved by 0.27 eV (root mean square; 19% of the mean barrier), and by up to 0.8, while 5 didn't converge. None of those cells was of lowered density. A minimum that is nearer to several relaxed films than to the first takes the greatest of their gains, which may be too much. At the search's own sites every method takes r²SCAN's gain, which the lowest has in about a third of the cells. Some of a site's depth in a hybrid may be a gain of the film's that r²SCAN lacks. The remaining tests were of single hops in such films. At the full cutoff and with opposite finite differences, 12 hops' r²SCAN prefactors moved by 0.08 of a decade (root mean square; 20%), but the harmonic approximation itself wasn't tested. At the same structures, 31 r²SCAN barriers differed in VASP by 0.05 eV (root mean square; 6%). Against the RPA at the same structures, 36 barriers of defects with H were on average 12% lower in r²SCAN, and 7 to 8% in HSE06 and DD-PBE0, while HISS's scattered by 12%. For 24 of bare vacancies, the root mean square difference was 5% in HSE06 and DD-PBE0, 10% in r²SCAN and 14% in HISS.", "lab_check": "We found no measured barrier or rate that is known to be this defect's, so these values are unchecked. Models of films' anneals and transistors' drift that were built on like calculations have missed their tests against measurements.", "cell": {"name": "cell 7", "atoms": "In54 Ga18 O108", "side_Å": 13.26, "film's_density_g/cm³": 6.51, "defects_per_cm³": "4e+20"}, "search": "798 relaxations and 630 tried hops gave 529 minima and 328 saddles that were kept. Of those, 6 sites and 7 tops were converged at 540 eV and kept, which in r²SCAN at 300 °C have 100% of the defect's time and 86% of the resistance. The main ones are given.", "lowest_sites": [{"site": "O 163 (In4)", "film's_change": {"furthest_move": "O by 1.16 Å", "move_over_0.5_Å": "6 O, 5 In and 1 Ga", "bonds_broken": "6 In–O and 3 Ga–O", "bonds_made": "7 In–O"}, "over_the_lowest_eV": {"r²SCAN": 0.0, "HSE06": 0.0, "DD-PBE0": 0.01, "HISS": 0.18, "HSE06, relaxed": 0.0}, "share_of_the_defect's_time_in_r²SCAN": {"100 °C": "100%", "400 °C": "98%"}}, {"site": "O 163 (In4)", "film's_change": {"furthest_move": "O by 1.08 Å", "move_over_0.5_Å": "5 O and 4 In", "bonds_broken": "4 In–O and 3 Ga–O", "bonds_made": "6 In–O"}, "over_the_lowest_eV": {"r²SCAN": 0.08, "HSE06": 0.0, "DD-PBE0": 0.0, "HISS": 0.09, "HSE06, relaxed": 0.03}, "share_of_the_defect's_time_in_r²SCAN": {"100 °C": "0%", "400 °C": "1%"}}, {"site": "O 154 (In4)", "film's_change": {"furthest_move": "In by 1.17 Å", "move_over_0.5_Å": "6 In, 2 Ga and 9 O", "bonds_broken": "8 In–O and 5 Ga–O", "bonds_made": "11 In–O and 2 Ga–O"}, "over_the_lowest_eV": {"r²SCAN": 0.21, "HSE06": 0.04, "DD-PBE0": 0.04, "HISS": 0.0, "HSE06, relaxed": 0.1}, "share_of_the_defect's_time_in_r²SCAN": {"100 °C": "0%", "400 °C": "0%"}}], "lowest_way_across_in_r²SCAN": {"steps": 11, "sites": "O 107 (In3), O 134 (In4), O 74 (In2Ga), O 102 (In2Ga), O 74 (In2Ga), O 92 (In3Ga), O 172 (In3Ga), O 152 (In3Ga), O 89 (InGa2), O 107 (In3)"}, "limiting_steps": [{"step": "O moves into the vacancy", "top": "a saddle", "sites": ["InGa2", "In3"], "O_moves_Å": 1.76, "film's_change": {"furthest_move": "O by 1.76 Å", "move_over_0.5_Å": "4 O and 1 In", "bonds_broken": "2 In–O", "bonds_made": "3 In–O and 1 Ga–O"}, "moving_O's_metals": "Ga at 1.80 Å (4 O), In at 1.99 Å (5 O)", "atoms_within_3.5_Å_of_the_moving_O_xyz": "O 0.00 0.00 0.00; Ga -1.30 -1.21 -0.24; In 1.21 0.65 1.44; O -2.38 -0.41 -1.49; O 1.94 2.11 -0.14; O -2.32 -1.27 1.31; O 1.64 -1.37 2.11; O -0.28 2.28 -2.14; Ga 1.50 2.03 -1.93; Ga 2.04 -2.42 0.63; O 2.08 -2.18 -1.27; O -1.08 -2.99 -0.78; In -1.37 3.03 -0.57; In -2.29 0.67 2.40; O 1.98 0.41 -2.74; O -2.53 2.12 0.95", "imaginary_wavenumber_cm⁻¹": 75, "over_the_lowest_site_eV": {"r²SCAN": 1.65, "HSE06": 1.45, "DD-PBE0": 1.46, "HISS": 1.51, "HSE06, relaxed": 1.5}, "prefactor_from_r²SCAN's_lowest_site_THz": {"100 °C": 0.06, "200 °C": 0.07, "300 °C": 0.077, "400 °C": 0.081}, "share_of_the_network's_resistance_in_r²SCAN": {"100 °C": "83%", "400 °C": "36%"}, "sets_the_barrier_in": ["r²SCAN"]}, {"step": "O moves into the vacancy", "top": "a saddle", "sites": ["In4", "In4"], "O_moves_Å": 2.24, "film's_change": {"furthest_move": "O by 2.24 Å", "move_over_0.5_Å": "6 O and 2 In", "bonds_broken": "6 In–O and 1 Ga–O", "bonds_made": "6 In–O"}, "moving_O's_metals": "In at 1.98 Å (4 O), In at 2.07 Å (5 O), In at 2.25 Å (6 O)", "atoms_within_3.5_Å_of_the_moving_O_xyz": "O 0.00 0.00 0.00; In 0.17 -0.75 1.83; In -1.53 0.62 -1.24; In 1.81 0.75 -1.12; O 0.08 2.06 -1.36; O -1.06 -2.21 1.03; O 2.04 1.49 0.87; In -0.19 -2.60 -0.89; In 0.37 2.61 0.82; O 1.59 -1.27 -1.89; O -1.33 -1.28 -2.16; O -2.31 0.99 1.91; O 2.18 -1.50 1.75", "imaginary_wavenumber_cm⁻¹": 143, "over_the_lowest_site_eV": {"r²SCAN": 1.95, "HSE06": 1.9, "DD-PBE0": 1.91, "HISS": 2.13, "HSE06, relaxed": 1.92}, "prefactor_from_r²SCAN's_lowest_site_THz": {"100 °C": 2.3, "200 °C": 2.5, "300 °C": 2.6, "400 °C": 2.7}, "share_of_the_network's_resistance_in_r²SCAN": {"100 °C": "1%", "400 °C": "23%"}}, {"step": "the film rearranges about the defect", "top": "a saddle", "sites": ["In2Ga"], "O_moves_Å": 0.69, "film's_change": {"furthest_move": "O by 0.69 Å", "move_over_0.5_Å": "2 O and 1 Ga", "bonds_broken": "1 In–O", "bonds_made": "3 In–O and 1 Ga–O"}, "moving_O's_metals": "Ga at 2.02 Å (5 O), In at 2.06 Å (5 O), In at 2.49 Å (6 O)", "atoms_within_3.5_Å_of_the_moving_O_xyz": "O 0.00 0.00 0.00; Ga 0.19 -1.52 1.32; In 1.49 0.26 -1.39; In -0.93 -1.97 -1.21; O 0.93 -2.41 -0.23; In 0.11 2.56 0.78; O -1.45 -1.15 2.11; O -1.89 2.11 0.26; O -2.56 -0.62 -1.25; Ga -2.38 1.17 -1.29; O 1.47 -0.82 2.53; O 1.90 2.40 -0.20; O -0.15 -1.16 -2.94; O -0.31 1.83 2.67; O 3.26 -0.08 -0.21; In -2.31 0.77 2.19", "imaginary_wavenumber_cm⁻¹": 71, "over_the_lowest_site_eV": {"r²SCAN": 1.59, "HSE06": 1.52, "DD-PBE0": 1.52, "HISS": 1.72, "HSE06, relaxed": 1.54}, "prefactor_from_r²SCAN's_lowest_site_THz": {"100 °C": 0.15, "200 °C": 0.15, "300 °C": 0.15, "400 °C": 0.15}, "share_of_the_network's_resistance_in_r²SCAN": {"100 °C": "6%", "400 °C": "16%"}, "sets_the_barrier_in": ["HSE06", "DD-PBE0", "HISS", "HSE06, relaxed"]}], "long-range_barrier_eV": {"r²SCAN": 1.65, "HSE06": 1.51, "DD-PBE0": 1.52, "HISS": 1.72, "HSE06, relaxed": 1.54}, "its_range_across_methods": {"eV": 0.21, "percent_of_their_mean": 13}, "that_barrier_plus_the_lowest_site's_formation_energy_eV": {"r²SCAN": 2.71, "HSE06": 2.76, "DD-PBE0": 3.43, "HISS": 3.92, "HSE06, relaxed": 2.81}, "plainly_relaxed_vacancies_over_the_lowest_site_in_r²SCAN_eV": {"least": 0.22, "median": 1.86}, "level_(+2/0)_between_the_lowest_forms,_from_the_conduction_edge_eV": {"r²SCAN": 0.85, "HSE06": 0.58, "DD-PBE0": 0.26, "HISS": 0.25, "HSE06, relaxed": 0.57}, "diffusivity": {"100 °C": {"log10_of_D_in_cm²/s": {"r²SCAN": -25.7, "HSE06": -23.6, "DD-PBE0": -23.7, "HISS": -24.4, "HSE06, relaxed": -24.1}, "range_in_decades": 2.1, "log10_of_D_at_the_edge": "the same"}, "200 °C": {"log10_of_D_in_cm²/s": {"r²SCAN": -20.9, "HSE06": -19.3, "DD-PBE0": -19.4, "HISS": -19.8, "HSE06, relaxed": -19.7}, "range_in_decades": 1.5, "log10_of_D_at_the_edge": "the same"}, "300 °C": {"log10_of_D_in_cm²/s": {"r²SCAN": -17.7, "HSE06": -16.6, "DD-PBE0": -16.6, "HISS": -16.9, "HSE06, relaxed": -16.9}, "range_in_decades": 1.2, "log10_of_D_at_the_edge": "the same"}, "400 °C": {"log10_of_D_in_cm²/s": {"r²SCAN": -15.5, "HSE06": -14.6, "DD-PBE0": -14.6, "HISS": -14.8, "HSE06, relaxed": -14.8}, "range_in_decades": 0.9, "log10_of_D_at_the_edge": "the same"}}, "Arrhenius_fit_of_D": {"activation_energy_eV": {"r²SCAN": 1.7, "HSE06": 1.5, "DD-PBE0": 1.51, "HISS": 1.61, "HSE06, relaxed": 1.54}, "log10_of_D0_in_cm²/s": {"r²SCAN": -2.8, "HSE06": -3.3, "DD-PBE0": -3.3, "HISS": -2.7, "HSE06, relaxed": -3.3}}, "notes": ["The defect was undone at 47 minima of charge +2, and the film gained under 0.05 eV at each.", "At 540 eV, 1 of the search's low minima became the same structure as another, which is counted once."], "run_times": ["rough r²SCAN relaxations of a search, in our DFT code (180 atoms): 36 s on 8 vCPUs (AMD EPYC).", "rough r²SCAN searches for saddles, from guesses or nudged elastic bands, with their descents, in our DFT code, 210 runs (179 atoms): 31 to 188 s each on one H200.", "rough r²SCAN relaxations of a search, in our DFT code, 174 runs (180 atoms): 9 to 42 s each on one H200.", "r²SCAN relaxation and single point, in our DFT code, 7 runs (179 atoms): 12 to 19 s each on one H200.", "single points in HSE06, DD-PBE0, HISS, with the search for lower states, in our DFT code, 14 runs (179 atoms): 42 to 66 s each on one H200.", "HSE06 relaxation and single point, in our DFT code, 7 runs (179 atoms): 23 to 36 s each on one H200.", "the whole cell's rough r²SCAN force constants, by finite differences, in our DFT code, 14 runs (179 atoms): 135 to 210 s each on one H200.", "r²SCAN saddle search and single point, in our DFT code, 7 runs (179 atoms): 13 to 24 s each on one H200.", "HSE06 saddle search and single point, in our DFT code, 7 runs (179 atoms): 30 to 62 s each on one H200.", "the molecule O₂ in each method, in our DFT code (2 atoms): 43 s on one H200."]}